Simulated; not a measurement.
{"property": "nucleation of a metal on a surface: a small cluster, flat against heaped", "metal": "Al", "atoms": 3, "substrate": "Ti(0001)", "series": ["Al clusters on Ti(0001), by the number of atoms", "Clusters of 3 atoms on Ti(0001), by the metal", "Clusters of 3 Al atoms, by the substrate"], "slab": "The slab was cut from the bulk crystal, and its lowest 32 atoms are held. Its cell has 64 atoms.", "method": "Plane-wave PAW DFT, with a dipole correction, a 3×3 k-mesh and 0.15 eV of Gaussian smearing, from which the energies are extrapolated to none. PBEsol (cutoff 420 eV) chose the structures. r²SCAN+rVV10 (450 eV) and RPBE (420 eV) relaxed those again wherever they give a value, with no wider search. Each of these has its own lattice constant, with r²SCAN+rVV10's c/a. In the DFT code each final energy had a search for lower electronic states with collinear spins, which doesn't try every magnetic order. There is no spin–orbit, zero-point or thermal term, and no vibrations were calculated. The free atom is in each method's lowest state, which needn't be the real atom's.", "search": "The learned potentials PET-MAD-S v1.6.0 and PET-OMat-S v1.0.0 (with D3) relaxed 200 random, grown and altered starts, and any that split or came within 4.3 Å of its periodic image was dropped. PBEsol at 420 eV on a 2×2 k-mesh shifted off Γ began to relax 9 of their low structures, and went on with 5, of which 2 had the full settings. A potential also chose some of the relaxations' steps, but every structure here ends on DFT's own forces (at most 0.06 eV/Å, or 0.08 in the other relaxed methods).", "definitions": "A cluster is heaped if an atom sits on top of others, or stands over 1.2 Å above one and clearly further from the slab, so an upright one counts. Any other is called flat, and can be tilted, puckered or even three-dimensional. Either may be a saddle. One under which a bond of the slab has parted counts apart, as reacted. Reactions, alloying and defects weren't searched for. But for their difference, the energies are of the lower of flat and heaped, and a positive binding is a gain.", "known_errors": "This method missed our own marks against measurements. In r²SCAN+rVV10, dimers' binding on metals had a median error of 47% (0.09 eV; always guessing the measured median gives 34%), too strong in 6 of 14, with the right sign in 10 of 11 changes over 0.1 eV. Lone atoms' binding, nearly all on metals, had a median error of 26% (0.53 eV; always guessing the measured median gives 15%), too strong in 21 of 26, with the right sign in 48 of 62 changes over 0.1 eV. Whether the flat cluster of six is the lower gave the observed wetting in 50 of 59 pairs, and wrongly said 'wets' in 9 and 'does not wet' in 0, while guessing that metals alone are wetted gets 50. No nitride, silica or passivated face was among these. A search of twice the effort from another seed, on 25 random pairs of this sort, ended over 0.1 eV lower for 8 of 129 structures and as much higher for 1 (by at most 1.2 eV, or 11% of that one's binding against free atoms). It found 6 forms that the first hadn't, and missed 3. With a denser mesh (and a metal one layer thicker) or a wider sheet, the binding per atom of 12 clusters of four against free atoms moved by at most 0.09 eV (2%). Heaped less flat moved by at most 0.11 eV (10% of its mean size), but for one case whose new search missed the lowest heap, by 2.0 eV.", "doubts": ["Some of these results are doubtful; see the notes after them."], "energies_eV": {"binding per atom, against lone adatoms": {"PBEsol": 0.21, "r²SCAN+rVV10": 0.27, "RPBE": 0.18}, "binding of the last atom, against a lone adatom": {"PBEsol": 0.35, "r²SCAN+rVV10": 0.47, "RPBE": 0.36}, "energy per atom over the bulk metal": {"PBEsol": -0.32, "r²SCAN+rVV10": -0.19, "RPBE": -0.28}, "binding per atom, against free atoms": {"PBEsol": 4.13, "r²SCAN+rVV10": 3.93, "RPBE": 3.43}}, "agreement_on_the_sign": {"binding per atom, against lone adatoms": "all 3 methods agree"}, "forms_not_found": {"heaped": "Of the heaped structures that PBEsol followed, 1 became flat."}, "structures_in_PBEsol": {"surface_cell_ang": [[11.6, 0.0], [5.8, 10.05]], "flat": {"shape": "a line", "raised_atoms": 0, "distances_between_neighbours_ang": [2.72, 2.78], "each_atom's_nearest_in_the_slab_ang": ["Ti 2.53, Ti 2.75, Ti 2.76", "Ti 2.62, Ti 2.77, Ti 2.83", "Ti 2.58, Ti 2.68"], "heights_over_the_clean_slab's_highest_atom_but_H_ang": [1.96, 2.1, 1.96], "largest_move_of_a_slab_atom_but_H_ang": 0.33, "atoms'_Hirshfeld_moments_muB": [0.0, 0.0, 0.0], "moment_of_the_cell_muB": 13.7, "work_function_eV": 4.29, "binding_within_the_cluster_lifted_off_and_frozen_eV": 3.66, "binding_of_that_frozen_cluster_to_the_slab_eV": 8.73, "distance_to_its_periodic_image_ang": 6.9, "atoms_from_its_middle_ang": ["Al -2.23 1.57 -0.05", "Al 0.19 0.20 0.09", "Al 2.05 -1.77 -0.04"], "nearest_slab_atoms_ang": ["Ti -3.20 2.10 -2.32", "Ti 2.74 -3.03 -2.18", "Ti 1.23 -0.44 -2.22", "Ti -0.29 2.03 -1.94", "Ti -1.68 -0.36 -1.95", "Ti -0.08 -2.85 -1.83", "Ti 4.08 -0.52 -1.94", "Ti -1.70 4.41 -1.83"]}}, "lone_adatom": {"binding_against_the_free_atom_eV": {"PBEsol": 3.92, "r²SCAN+rVV10": 3.66, "RPBE": 3.26}, "in_PBEsol": {"each_atom's_nearest_in_the_slab_ang": ["Ti 2.60, Ti 2.67, Ti 2.67"], "heights_over_the_clean_slab's_highest_atom_but_H_ang": [1.96], "largest_move_of_a_slab_atom_but_H_ang": 0.18, "atoms'_Hirshfeld_moments_muB": [0.0], "moment_of_the_cell_muB": 14.7, "work_function_eV": 4.37}}, "free_atom's_unpaired_electrons": {"PBEsol": 1.0, "r²SCAN+rVV10": 1.0, "RPBE": 1.0}, "bulk_metal_cohesive_energy_eV": {"PBEsol": 3.81, "r²SCAN+rVV10": 3.74, "RPBE": 3.16}, "clean_slab_in_PBEsol": {"work_function_eV": 4.47}, "other_runs": "Those of the lone adatom, the clean slab and the other references are in this pair's record of two atoms, and each smaller cluster's in its own.", "notes_on_the_results": {"doubts": ["The program questioned the state or energy of the lone adatom in PBEsol (unconfirmed_state), the flat cluster of 2 in PBEsol (unconfirmed_state), the flat cluster in PBEsol (unconfirmed_state) and the clean slab in PBEsol (unconfirmed_state).", "The clean slab is magnetic in PBEsol, r²SCAN+rVV10 and RPBE, which may be an artefact, and the energies there include whatever of that magnetism the metal quenches."]}, "run_times": ["search for a cluster's structures on the learned potential PET-MAD-S v1.6.0 (67 atoms): 349 s on 8 vCPUs (AMD EPYC).", "search for a cluster's structures on the learned potential PET-OMat-S v1.0.0 (67 atoms): 224 s on 8 vCPUs (AMD EPYC).", "PBEsol points of a first look at a cluster (first steps chosen on PET-MAD-S v1.6.0, corrected to them), in the DFT code, 4 runs (67 atoms): 207 to 1,116 s each on 8 vCPUs (AMD EPYC, Intel Xeon).", "PBEsol points of a first look at a cluster (first steps chosen on PET-OMat-S v1.0.0, corrected to them), in the DFT code, 5 runs (67 atoms): 154 to 446 s each on 8 vCPUs (AMD EPYC, Intel Xeon).", "PBEsol points that relax a cluster (first steps chosen on PET-MAD-S v1.6.0, corrected to them), in the DFT code (67 atoms): 294 s on 8 vCPUs (Intel Xeon).", "PBEsol points that relax a cluster (first steps chosen on PET-OMat-S v1.0.0, corrected to them), in the DFT code (67 atoms): 727 s on 8 vCPUs (AMD EPYC).", "PBEsol points that relax a cluster, with the search for lower states (first steps chosen on PET-OMat-S v1.0.0, corrected to them), in the DFT code (67 atoms): 2,898 s on 16 vCPUs (Intel Xeon 6975P-C).", "PBEsol points that relax a cluster, with the search for lower states (first steps chosen on PET-MAD-S v1.6.0, corrected to them), in the DFT code (67 atoms): 1,439 s on 16 vCPUs (AMD EPYC).", "r²SCAN+rVV10 points that relax a cluster, with the search for lower states (first steps chosen on PET-OMat-S v1.0.0, corrected to them), in the DFT code (67 atoms): 1,855 s on 16 vCPUs (Intel Xeon).", "RPBE points that relax a cluster, with the search for lower states (first steps chosen on PET-OMat-S v1.0.0, corrected to them), in the DFT code (67 atoms): 1,657 s on 16 vCPUs (Intel Xeon).", "PBEsol single points of a cluster lifted off its slab, with the search for lower states, in the DFT code (3 atoms): 26 s on 8 vCPUs (AMD EPYC 9755)."]}